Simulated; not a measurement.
{"series": "Diffusion of Cu along interfaces of Co (hcp)", "what_changes": "the liner or cap", "about": "These values are gathered from the members' own records, and the series may have further members that aren't given here. A pair of members is compared in the methods that have both. The methods disagree on it if two put it in opposite orders, each by more than any stated margin, and it's otherwise too close to tell if one is within that margin. Signs are counted likewise. A percentage is null where the mean size is within the margin. Agreement between methods doesn't show that they're right.", "quantities": [{"quantity": "activation energy in the easiest direction, in eV", "methods_and_checks": ["Each activation energy counts from the lowest state in its own cell, so an interface that binds the mover can have a higher one than the crystal and still carry more. H, B, C, N and O were made to travel only as interstitials. Guests weren't tried inside the liner or cap. This sort missed its lab check, of activation energies along wires' interfaces. Differences between liners or caps were off by 0.39 eV, or 128% of their measured size. Real liners and caps are often amorphous, and ours are crystals."], "members": [{"member": "coincidence interface of hcp Co(0001) with N-terminated TiN(111)"}, {"member": "coincidence interface of hcp Co(0001) with Ru(0001)"}, {"member": "coincidence interface of hcp Co(0001) with Ta-terminated WC-type TaN(0001)"}, {"member": "coincidence interface of hcp Co(0001) with Ti-terminated TiN(111)"}]}, {"quantity": "segregation energy of the lowest state, in eV (negative where it's bound)", "methods_and_checks": ["Each activation energy counts from the lowest state in its own cell, so an interface that binds the mover can have a higher one than the crystal and still carry more. H, B, C, N and O were made to travel only as interstitials. Guests weren't tried inside the liner or cap. This sort missed its lab check, of activation energies along wires' interfaces. Differences between liners or caps were off by 0.39 eV, or 128% of their measured size. Real liners and caps are often amorphous, and ours are crystals."], "members": [{"member": "coincidence interface of hcp Co(0001) with N-terminated TiN(111)"}, {"member": "coincidence interface of hcp Co(0001) with Ru(0001)"}, {"member": "coincidence interface of hcp Co(0001) with Ta-terminated WC-type TaN(0001)"}, {"member": "coincidence interface of hcp Co(0001) with Ti-terminated TiN(111)"}]}, {"quantity": "activation energy in the easiest direction less the perfect crystal's, in eV", "methods_and_checks": ["Each activation energy counts from the lowest state in its own cell, so an interface that binds the mover can have a higher one than the crystal and still carry more. H, B, C, N and O were made to travel only as interstitials. Guests weren't tried inside the liner or cap. This sort missed its lab check, of activation energies along wires' interfaces. Differences between liners or caps were off by 0.39 eV, or 128% of their measured size. Real liners and caps are often amorphous, and ours are crystals."], "members": [{"member": "coincidence interface of hcp Co(0001) with N-terminated TiN(111)"}, {"member": "coincidence interface of hcp Co(0001) with Ru(0001)"}, {"member": "coincidence interface of hcp Co(0001) with Ta-terminated WC-type TaN(0001)"}, {"member": "coincidence interface of hcp Co(0001) with Ti-terminated TiN(111)"}]}, {"quantity": "activation energy of that mover's dilute flux in the easiest direction less the perfect crystal's, in eV (with the segregation energy counted)", "methods_and_checks": ["Each activation energy counts from the lowest state in its own cell, so an interface that binds the mover can have a higher one than the crystal and still carry more. H, B, C, N and O were made to travel only as interstitials. Guests weren't tried inside the liner or cap. This sort missed its lab check, of activation energies along wires' interfaces. Differences between liners or caps were off by 0.39 eV, or 128% of their measured size. Real liners and caps are often amorphous, and ours are crystals."], "members": [{"member": "coincidence interface of hcp Co(0001) with N-terminated TiN(111)"}, {"member": "coincidence interface of hcp Co(0001) with Ru(0001)"}, {"member": "coincidence interface of hcp Co(0001) with Ta-terminated WC-type TaN(0001)"}, {"member": "coincidence interface of hcp Co(0001) with Ti-terminated TiN(111)"}]}]}